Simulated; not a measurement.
{"property": "nucleation of a metal on a surface: a small cluster, flat against heaped", "metal": "Mn", "atoms": 6, "substrate": "bare ZrN(100)", "series": ["Mn clusters on bare ZrN(100), by the number of atoms", "Clusters of 6 atoms on bare ZrN(100), by the metal", "Clusters of 6 Mn atoms, by the substrate"], "slab": "The slab was cut from the bulk crystal, with 4 atomic layers. The lowest 2 are held at the bulk's places. Its cell has 104 atoms. ", "method": "Plane-wave PAW DFT, with a dipole correction, a 3×3 k-mesh and 0.15 eV of Gaussian smearing, from which the energies are extrapolated to none. r²SCAN+rVV10 (cutoff 510 eV) chose the structures. RPBE (510 eV) and PBEsol (510 eV) relaxed those again wherever they give a value, with no wider search. All are on r²SCAN+rVV10's lattice. In the DFT code each final energy had a search for lower electronic states with collinear spins, which doesn't try every magnetic order. There is no spin–orbit, zero-point or thermal term, and no vibrations were calculated. The free atom is in each method's lowest state, which needn't be the real atom's.", "search": "The learned potentials PET-MAD-S v1.6.0 and PET-OMat-S v1.0.0 (with D3) and a third one relaxed 530 random, grown and altered starts, and any that split or came within 4.3 Å of its periodic image was dropped. r²SCAN+rVV10 at 450 eV on a 2×2 k-mesh shifted off Γ began to relax 20 of their low structures, and went on with 7, of which 3 had the full settings. A potential also chose some of the relaxations' steps, but every structure here ends on DFT's own forces (at most 0.06 eV/Å, or 0.08 in the other relaxed methods).", "definitions": "A cluster is heaped if an atom sits on top of others, or stands over 1.2 Å above one and clearly further from the slab, so an upright one counts. Any other is called flat, and can be tilted, puckered or even three-dimensional. Either may be a saddle. One under which a bond of the slab has parted counts apart, as reacted. Reactions, alloying and defects weren't searched for. But for their difference, the energies are of the lower of flat and heaped, and a positive binding is a gain.", "known_errors": "This method missed our own marks against measurements. In r²SCAN+rVV10, dimers' binding on metals had a median error of 47% (0.09 eV; always guessing the measured median gives 34%), too strong in 6 of 14, with the right sign in 10 of 11 changes over 0.1 eV. Lone atoms' binding, nearly all on metals, had a median error of 26% (0.53 eV; always guessing the measured median gives 15%), too strong in 21 of 26, with the right sign in 48 of 62 changes over 0.1 eV. Whether the flat cluster of six is the lower gave the observed wetting in 50 of 59 pairs, and wrongly said 'wets' in 9 and 'does not wet' in 0, while guessing that metals alone are wetted gets 50. No nitride, silica or passivated face was among these. A search of twice the effort from another seed, on 25 random pairs of this sort, ended over 0.1 eV lower for 8 of 129 structures and as much higher for 1 (by at most 1.2 eV, or 11% of that one's binding against free atoms). It found 6 forms that the first hadn't, and missed 3. With a denser mesh (and a metal one layer thicker) or a wider sheet, the binding per atom of 12 clusters of four against free atoms moved by at most 0.09 eV (2%). Heaped less flat moved by at most 0.11 eV (10% of its mean size), but for one case whose new search missed the lowest heap, by 2.0 eV.", "doubts": ["Some of these results are doubtful; see the notes after them."], "energies_eV": {"heaped less flat, for the whole cluster (positive if flat is lower)": {"r²SCAN+rVV10": -0.08, "RPBE": -1.11, "PBEsol": -1.21}, "binding per atom, against lone adatoms": {"r²SCAN+rVV10": 0.64, "RPBE": 0.85, "PBEsol": 1.04}, "binding of the last atom, against a lone adatom": {"r²SCAN+rVV10": 0.51, "RPBE": 1.03, "PBEsol": 1.21}, "binding per atom, against free atoms": {"r²SCAN+rVV10": 2.76, "RPBE": 2.31, "PBEsol": 3.34}, "binding against two clusters, of 4 and 2 atoms": {"r²SCAN+rVV10": 0.96, "RPBE": 1.96, "PBEsol": 1.93}, "binding against two clusters, of 3 and 3 atoms": {"r²SCAN+rVV10": 1.65, "RPBE": 2.3, "PBEsol": 2.65}}, "agreement_on_the_sign": {"heaped less flat, for the whole cluster (positive if flat is lower)": "all 3 methods agree", "binding per atom, against lone adatoms": "all 3 methods agree"}, "structures_in_r²SCAN+rVV10": {"surface_cell_ang": [[11.67, 0.0], [0.0, 11.67]], "flat": {"shape": "planar", "raised_atoms": 0, "distances_between_neighbours_ang": [2.89, 2.89, 2.98, 2.99, 2.99, 3.0, 3.0], "each_atom's_nearest_in_the_slab_ang": ["N 2.08", "N 2.09", "N 2.08", "N 2.10", "N 2.08", "N 2.10"], "heights_over_the_clean_slab's_highest_atom_but_H_ang": [1.93, 1.97, 1.93, 1.97, 1.97, 1.97], "largest_move_of_a_slab_atom_but_H_ang": 0.14, "bader_charge_e": 0.13, "atoms'_Hirshfeld_moments_muB": [4.4, 4.5, 4.4, 4.6, 4.5, 4.6], "moment_of_the_cell_muB": 26.0, "work_function_eV": 4.01, "binding_within_the_cluster_lifted_off_and_frozen_eV": 4.82, "binding_of_that_frozen_cluster_to_the_slab_eV": 11.68, "distance_to_its_periodic_image_ang": 5.2, "atoms_from_its_middle_ang": ["Mn -0.83 -1.24 -0.03", "Mn -3.29 0.46 0.02", "Mn 0.83 1.24 -0.03", "Mn -1.69 2.86 0.01", "Mn 3.29 -0.46 0.02", "Mn 1.69 -2.86 0.01"], "nearest_slab_atoms_ang": ["N 0.91 1.37 -2.10", "N -0.91 -1.37 -2.10", "N 3.60 -0.44 -2.05", "N -3.60 0.44 -2.05", "N -1.79 3.14 -2.06", "N 1.79 -3.14 -2.06", "Zr 1.34 -0.89 -2.05", "Zr -1.34 0.89 -2.05", "Zr 0.47 3.62 -1.98", "Zr -0.47 -3.62 -1.98", "Zr 3.16 1.85 -1.98", "Zr -3.16 -1.85 -1.98", "Zr -4.06 2.72 -1.97", "Zr 4.07 -2.72 -1.97", "Zr 5.83 0.00 -1.98", "Zr -2.26 5.39 -2.03", "Zr 2.26 -5.39 -2.03"]}, "heaped": {"shape": "three-dimensional", "raised_atoms": 2, "distances_between_neighbours_ang": [2.52, 2.52, 2.54, 2.54, 2.61, 2.61, 2.89, 2.89, 2.9, 2.91, 2.92], "each_atom's_nearest_in_the_slab_ang": ["N 2.05", "Zr 3.55", "N 2.05", "N 1.97", "Zr 3.21", "N 1.97"], "heights_over_the_clean_slab's_highest_atom_but_H_ang": [1.91, 3.42, 1.91, 1.84, 3.19, 1.84], "largest_move_of_a_slab_atom_but_H_ang": 0.16, "bader_charge_e": -0.23, "atoms'_Hirshfeld_moments_muB": [4.3, -4.1, 4.3, 3.7, -4.7, 3.7], "moment_of_the_cell_muB": 6.7, "work_function_eV": 3.63, "binding_within_the_cluster_lifted_off_and_frozen_eV": 6.96, "binding_of_that_frozen_cluster_to_the_slab_eV": 9.61, "distance_to_its_periodic_image_ang": 7.4, "atoms_from_its_middle_ang": ["Mn -2.44 -0.12 -0.44", "Mn -0.35 0.23 1.07", "Mn -0.83 2.30 -0.44", "Mn -0.03 -1.73 -0.51", "Mn 2.06 -1.38 0.84", "Mn 1.58 0.70 -0.51"], "nearest_slab_atoms_ang": ["N 0.01 -1.98 -2.46", "N 1.83 0.75 -2.46", "N -0.88 2.55 -2.47", "N -2.69 -0.17 -2.48", "Zr -0.44 0.29 -2.48", "Zr 2.32 -1.55 -2.36", "Zr 1.40 3.04 -2.38", "Zr -2.26 -2.46 -2.38", "Zr -3.17 2.11 -2.37", "Zr 0.49 -4.23 -2.42", "Zr 4.08 1.20 -2.43", "Zr -4.94 -0.63 -2.43", "Zr -1.34 4.80 -2.43"]}}, "lone_adatom": {"binding_against_the_free_atom_eV": {"r²SCAN+rVV10": 2.12, "RPBE": 1.47, "PBEsol": 2.3}, "in_r²SCAN+rVV10": {"each_atom's_nearest_in_the_slab_ang": ["N 2.04"], "heights_over_the_clean_slab's_highest_atom_but_H_ang": [1.95], "largest_move_of_a_slab_atom_but_H_ang": 0.09, "bader_charge_e": -0.18, "atoms'_Hirshfeld_moments_muB": [4.7], "moment_of_the_cell_muB": 4.5, "work_function_eV": 2.99}}, "free_atom's_unpaired_electrons": {"r²SCAN+rVV10": 5.0, "RPBE": 5.0, "PBEsol": 5.0}, "clean_slab_in_r²SCAN+rVV10": {"work_function_eV": 2.29}, "other_runs": "Those of the lone adatom, the clean slab and the other references are in this pair's record of two atoms, and each smaller cluster's in its own.", "notes_on_the_results": {"doubts": ["The program questioned the state or energy of the heaped cluster of 5 in RPBE (density_in_vacuum) and the heaped cluster in RPBE (density_in_vacuum)."]}, "run_times": ["relaxations with a learned potential, and not DFT, 5 runs (110 atoms): 1 to 21 s each on one shared H100.", "search for a cluster's structures on the learned potential PET-MAD-S v1.6.0 (110 atoms): 739 s on 8 vCPUs (AMD EPYC).", "search for a cluster's structures on the learned potential PET-OMat-S v1.0.0 (110 atoms): 365 s on 8 vCPUs (AMD EPYC).", "r²SCAN+rVV10 points of a first look at a cluster, in the DFT code, 7 runs (110 atoms): 229 to 1,196 s each on 16 vCPUs (AMD EPYC, Intel Xeon).", "r²SCAN+rVV10 points of a first look at a cluster (first steps chosen on PET-MAD-S v1.6.0, corrected to them), in the DFT code, 8 runs (110 atoms): 283 to 900 s each on 16 vCPUs (AMD EPYC, Intel Xeon).", "r²SCAN+rVV10 points of a first look at a cluster (first steps chosen on PET-OMat-S v1.0.0, corrected to them), in the DFT code, 5 runs (110 atoms): 241 to 603 s each on 16 vCPUs (AMD EPYC, Intel Xeon).", "r²SCAN+rVV10 points that relax a cluster (first steps chosen on PET-OMat-S v1.0.0, corrected to them), in the DFT code, 3 runs (110 atoms): 157 to 649 s each on 16 vCPUs (AMD EPYC).", "r²SCAN+rVV10 points that relax a cluster, in the DFT code (110 atoms): 96 s on 16 vCPUs (Intel Xeon).", "r²SCAN+rVV10 points that relax a cluster (first steps chosen on PET-MAD-S v1.6.0, corrected to them), in the DFT code, 3 runs (110 atoms): 506 to 1,568 s each on 16 vCPUs (AMD EPYC, Intel Xeon).", "r²SCAN+rVV10 points that relax a cluster, with the search for lower states (first steps chosen on PET-OMat-S v1.0.0, corrected to them), in the DFT code, 2 runs (110 atoms): 1,764 to 2,469 s each on 32 vCPUs (AMD EPYC).", "r²SCAN+rVV10 points that relax a cluster, with the search for lower states (first steps chosen on PET-MAD-S v1.6.0, corrected to them), in the DFT code (110 atoms): 1,644 s on 32 vCPUs (AMD EPYC).", "RPBE points that relax a cluster, with the search for lower states (first steps chosen on PET-OMat-S v1.0.0, corrected to them), in the DFT code (110 atoms): 885 s on 32 vCPUs (AMD EPYC).", "PBEsol points that relax a cluster, with the search for lower states (first steps chosen on PET-OMat-S v1.0.0, corrected to them), in the DFT code (110 atoms): 1,525 s on 32 vCPUs (AMD EPYC).", "r²SCAN+rVV10 single points of a cluster lifted off its slab, with the search for lower states, in the DFT code, 2 runs (6 atoms): 685 to 1,489 s each on 8 vCPUs (Intel Xeon).", "RPBE points that relax a cluster, with the search for lower states (first steps chosen on PET-MAD-S v1.6.0, corrected to them), in the DFT code (110 atoms): 1,226 s on 32 vCPUs (Intel Xeon).", "PBEsol points that relax a cluster, with the search for lower states (first steps chosen on PET-MAD-S v1.6.0, corrected to them), in the DFT code (110 atoms): 1,091 s on 32 vCPUs (AMD EPYC)."]}